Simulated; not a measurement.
{"material": "Fm-3m ThSe(100) on P6₃/m Si₃N₄(10-10)", "family": "metals on semiconductors and insulators", "design": {"substrate": "Si3N4", "film": "ThSe", "fit": 1}, "method": "One abrupt interface between two stoichiometric slabs in vacuum, at 0 K, with the film strained to the substrate. Indices are on the axes of each space group's standard setting. Each crystal was relaxed beforehand in r²SCAN+rVV10 in VASP. The learned potential PET-MAD ranked its faces and endings, and with D3 chose the arrangement, and but for magnetic metals and some other magnets set the film's thinning and inner displacements and each slab's far face, which DFT holds as they are. r²SCAN+rVV10 in our DFT code (PAW, 480 eV, dipole correction) relaxed up to 6 Å on each side of the interface, and the same atoms of each slab alone, for up to three pairs of endings. The values are those of the pair with the highest work of separation less the cost of its two cuts, which is the potential's less what the bare slabs gain in DFT. Band edges are those of the unstrained bulk crystals in HSE06, plus any spin–orbit shift from r²SCAN in VASP, lined up by the atoms' potentials in each slab's middle, and followed to the interface along any field there.", "check_against_measurements": {"summary": "The barriers were compared with published measurements on 249 pairs, whatever face was measured and with a pair's two barriers related by its measured gap, and were 0.45 eV off for electrons and 0.53 for holes (root mean square), with the largest misses on wide gaps. Their differences between two substrates under one metal beat predicting none, though for electrons only narrowly without the gaps of over 5 eV, but those between two metals on one substrate didn't: they were 0.44 eV off against 0.38, though 70% of those measured at 0.2 eV or more had the right sign. The works were compared with those of 62 pairs, mostly from liquid drops on ceramics or glass and then raised by 28% (the median by which the solid metals' calculated surface energies exceed their liquids' measured surface tensions), and were 0.76 J/m² too high on average, most of all on nitrides, SiC and diamond, and their differences were worse than predicting none (1.04 against 0.54 J/m²). The dipole is unchecked. Where two metals' barriers were calculated to differ by 0.65 eV or more, the measured difference was typically a third of that, so a ranking of metals is the calculation's, and may not hold in real contacts. The 25 electron barriers that were calculated at 0.6 eV or less, with 1.5 eV or more for holes, were 0.5 eV too low on average. About a fifth of the library was added after this comparison: most of its magnets, ordered alloys and semimetals, every crystal of over 24 atoms, and those with Pr, Nd or a noble gas. Eleven electron barriers with those metals, seven of them Cr's, were then 0.77 eV off, or 0.43 without Cr on BN, which was 2.2 eV too low. Three more were stopped unfinished.", "properties": {"electron barrier": {"bar": "missed, with an error in a change of substrate of 0.63 eV, against a bar of 0.40 and 1.31 for predicting no change", "least_change_taken_as_resolved": "0.65 eV"}, "hole barrier": {"bar": "missed, with an error in a change of substrate of 0.80 eV, against a bar of 0.40 and 1.71 for predicting no change", "least_change_taken_as_resolved": "0.8 eV"}}, "failed": {"a barrier's change between two metals on one substrate": "an error of 0.44 eV, against a bar of 0.40 and 0.38 for predicting no change", "work of separation": "an error in a change of 1.04 J/m², against a bar of 0.45 and 0.54 for predicting no change"}}, "known_limit": "Against measurements of liquid metals on crystals with a gap, this method's works of separation did worse than predicting no change. They are those of ideal, clean faces, and can be many times the measured ones, above all on diamond, SiC and nitrides.", "warnings": ["Nothing tests how far the two crystals would react in time, or whether this interface could be grown. Other faces, endings or oxygen contents can give very different values."], "caution": "Some of these results are doubtful; see the notes after them.", "substrate": {"formula": "Si3N4", "space_group": "P6_3/m", "lattice_lengths_A": [7.597, 7.597, 2.903], "face": "(10-10)", "cells_in_the_ending": 1, "outer_planes_before_relaxing": "Si, N₃ at 0.6 Å, Si at 1.1 Å, Si at 1.5 Å", "on_the_relaxed_bare_face": "each element's outermost atom lies at a depth of 0.0 Å for N and 0.1 Å for Si", "hse06_gap_eV": 5.79, "r2scan_rvv10_gap_without_spin_orbit_coupling_eV": 4.97, "spin_orbit_coupling_included": false, "bare_ionisation_energy_eV": 7.53, "bare_electron_affinity_eV": 1.74}, "film": {"formula": "ThSe", "space_group": "Fm-3m", "lattice_lengths_A": [5.926, 5.926, 5.926], "face": "(100)", "cells_in_the_ending": 1, "outer_planes_before_relaxing": "ThSe, ThSe at 3.0 Å", "on_the_relaxed_bare_face": "each element's outermost atom lies at a depth of 0.0 Å for Se and 0.6 Å for Th", "note": "The lattice lengths are the unstrained crystal's, and the bare levels the strained film's.", "bare_work_function_eV": 2.74}, "fit": "5 cells of ThSe(100) on 4 of Si₃N₄(10-10), with [001] along [0001], in 88.2 Å² and 208 atoms; the film is strained by +2.5% and −2.0% in the plane and +0.1% along its normal", "values": {"electron_barrier_eV": 3.1, "hole_barrier_eV": 2.69, "work_of_separation_J_per_m2": 2.39, "shortest_distance_across_A": 2.25, "interface_dipole_eV": -2.1}, "standard_errors": {}, "definitions": {"electron_barrier_eV": "The substrate's conduction edge less the Fermi level.", "hole_barrier_eV": "The Fermi level less the substrate's valence edge.", "work_of_separation_J_per_m2": "The energy to part the interface into two relaxed slabs, with the film still strained.", "shortest_distance_across_A": "The shortest distance between an atom of the substrate and one of the film.", "interface_dipole_eV": "How far joining raises the film's levels against the substrate's, from where a common vacuum level puts them."}, "search": ["the learned potential PET-MAD, with D3's dispersion, relaxed 32 placings, and has a work of separation of 2.26 J/m² for this one", "Si₃N₄ ends, before relaxing and in one cell of its face, in Si, N₃ at 0.6 Å, Si at 1.1 Å, Si at 1.5 Å", "ThSe ends, before relaxing and in one cell of its face, in ThSe, ThSe at 3.0 Å"], "other_endings": [], "bonding": "shortest distance across 2.25 Å (Th–N, the film's atom first); contacts within 1.17 times their covalent radii and 0.7 Å of both atoms' shortest: Th–N 6.8 per nm² at 2.25–3.19 Å, Se–Si 1.1 per nm² at 2.43 Å, Th–Si 4.5 per nm² at 2.92–3.58 Å", "structure": {"cell_A": [[-5.805, 0.0, 0.0], [-2.903, -15.194, 0.0], [0.0, 0.0, 43.2]], "symbols": "Si N N N Si Si N N Si Si N N N Si Si N N N Si Si N N Si Si N N N Si Si N N N Si Si N N Si Si N N N Si Si N N N Si Si N N Si Si N N N Si Si N N N Si Si N N Si Si N N N Si Si N N N Si Si N N Si Si N N N Si Si N N N Si Si N N Si Si N N N Si Si N N N Si Si N N Si Si N N N Si Si N N N Si Si N N Si Si N N N Si Si N N N Si Si N N Si Si N N N Si Si N N N Si Si N N Si Si N N N Si Si N N N Si Si N N Si Si N N N Si Th Se Th Se Th Se Th Se Th Se Th Se Th Se Th Se Th Se Th Se Th Se Th Se Th Se Th Se Th Se Th Se Th Se Th Se Th Se Th Se", "substrate_atoms": 168, "positions_from_the_learned_potential_A": [[-5.08, -0.23, 6.76], [-3.63, -3.8, 6.58], [-3.63, -1.03, 6.69], [-5.08, -6.21, 6.88], [-3.63, -5.27, 7.28], [-3.63, -2.59, 7.65], [-5.08, -2.32, 8.61], [-3.63, -5.25, 9.04], [-5.08, -5.19, 9.98], [-5.08, -2.2, 10.34], [-3.63, -1.36, 10.78], [-5.08, -6.58, 11.0], [-5.08, -3.79, 11.01], [-3.63, -7.38, 11.49], [-5.08, -4.01, 12.73], [-3.63, -0.0, 13.21], [-3.63, -4.82, 13.23], [-5.08, -2.43, 13.43], [-3.63, -1.59, 13.88], [-3.63, -6.22, 14.25], [-5.08, -6.19, 15.2], [-3.63, -1.41, 15.6], [-5.08, -1.38, 16.55], [-5.08, -6.0, 16.92], [-3.63, -5.17, 17.37], [-5.08, -2.78, 17.57], [-5.08, -7.6, 17.59], [-3.63, -3.58, 18.07], [-5.08, -0.22, 19.31], [-3.63, -3.8, 19.8], [-3.63, -1.02, 19.81], [-5.09, -6.23, 20.01], [-3.64, -5.4, 20.44], [-3.62, -2.41, 20.84], [-5.08, -2.37, 21.79], [-3.65, -5.27, 22.17], [-5.11, -5.17, 23.1], [-5.06, -2.27, 23.52], [-3.61, -1.44, 24.0], [-5.09, -6.53, 24.25], [-5.07, -3.85, 24.17], [-3.67, -7.44, 24.54], [-2.18, -0.23, 6.76], [-6.53, -3.8, 6.58], [-0.73, -1.03, 6.69], [-2.18, -6.21, 6.88], [-6.53, -5.27, 7.28], [-0.73, -2.59, 7.65], [-2.18, -2.32, 8.61], [-6.53, -5.25, 9.04], [-2.18, -5.19, 9.98], [-2.18, -2.2, 10.34], [-0.73, -1.36, 10.78], [-2.18, -6.58, 11.0], [-2.18, -3.79, 11.01], [-6.53, -7.38, 11.49], [-2.18, -4.01, 12.73], [-0.73, -0.0, 13.21], [-6.53, -4.82, 13.23], [-2.18, -2.43, 13.43], [-0.73, -1.59, 13.88], [-6.53, -6.22, 14.25], [-2.18, -6.19, 15.2], [-0.73, -1.41, 15.6], [-2.18, -1.38, 16.55], [-2.18, -6.0, 16.92], [-6.53, -5.17, 17.37], [-2.18, -2.78, 17.57], [-2.18, -7.6, 17.59], [-0.73, -3.58, 18.07], [-2.18, -0.22, 19.31], [-6.53, -3.8, 19.8], [-0.72, -1.02, 19.81], [-2.18, -6.23, 20.0], [-6.54, -5.4, 20.44], [-0.72, -2.41, 20.83], [-2.16, -2.38, 21.79], [-6.56, -5.26, 22.18], [-2.2, -5.17, 23.12], [-2.16, -2.28, 23.52], [-0.71, -1.46, 24.05], [-2.25, -6.54, 24.25], [-2.24, -3.85, 24.2], [-6.57, -7.43, 24.78], [-5.08, -7.83, 6.76], [-3.63, -11.4, 6.58], [-3.63, -8.63, 6.69], [-5.08, -13.8, 6.88], [-3.63, -12.86, 7.28], [-3.63, -10.19, 7.65], [-5.08, -9.92, 8.61], [-3.63, -12.85, 9.04], [-5.08, -12.78, 9.98], [-5.08, -9.79, 10.34], [-3.63, -8.96, 10.78], [-5.08, -14.18, 11.0], [-5.08, -11.39, 11.01], [-3.63, -14.98, 11.49], [-5.08, -11.61, 12.73], [-3.63, -7.6, 13.21], [-3.63, -12.42, 13.23], [-5.08, -10.03, 13.43], [-3.63, -9.19, 13.88], [-3.63, -13.82, 14.25], [-5.08, -13.79, 15.2], [-3.63, -9.0, 15.6], [-5.08, -8.97, 16.55], [-5.08, -13.6, 16.92], [-3.63, -12.77, 17.37], [-5.08, -10.37, 17.57], [-5.08, -15.19, 17.59], [-3.63, -11.18, 18.07], [-5.08, -7.81, 19.31], [-3.63, -11.41, 19.79], [-3.63, -8.61, 19.81], [-5.07, -13.84, 20.06], [-3.61, -13.0, 20.49], [-3.63, -10.03, 20.79], [-5.08, -9.96, 21.72], [-3.58, -12.8, 22.22], [-5.04, -12.75, 23.17], [-5.16, -9.84, 23.41], [-3.67, -9.06, 24.01], [-4.97, -14.18, 24.15], [-5.09, -11.35, 24.19], [-3.55, -15.02, 24.74], [-2.18, -7.83, 6.76], [-6.53, -11.4, 6.58], [-6.53, -8.63, 6.69], [-7.98, -13.8, 6.88], [-6.53, -12.86, 7.28], [-6.53, -10.19, 7.65], [-2.18, -9.92, 8.61], [-6.53, -12.85, 9.04], [-7.98, -12.78, 9.98], [-2.18, -9.79, 10.34], [-6.53, -8.96, 10.78], [-7.98, -14.18, 11.0], [-2.18, -11.39, 11.01], [-6.53, -14.98, 11.49], [-7.98, -11.61, 12.73], [-6.53, -7.6, 13.21], [-6.53, -12.42, 13.23], [-2.18, -10.03, 13.43], [-6.53, -9.19, 13.88], [-6.53, -13.82, 14.25], [-7.98, -13.79, 15.2], [-6.53, -9.0, 15.6], [-2.18, -8.97, 16.55], [-7.98, -13.6, 16.92], [-6.53, -12.77, 17.37], [-2.18, -10.37, 17.57], [-7.98, -15.19, 17.59], [-6.53, -11.18, 18.07], [-2.18, -7.81, 19.31], [-6.53, -11.41, 19.79], [-6.53, -8.61, 19.8], [-7.97, -13.84, 20.05], [-6.52, -13.0, 20.5], [-6.54, -10.01, 20.79], [-2.19, -9.96, 21.74], [-6.51, -12.79, 22.24], [-7.95, -12.73, 23.22], [-2.16, -9.84, 23.44], [-6.56, -8.92, 23.83], [-7.89, -14.14, 24.3], [-2.25, -11.34, 24.23], [-6.4, -15.02, 24.67], [-0.97, -4.75, 36.01], [-3.87, -4.75, 36.62], [-3.88, -4.67, 33.53], [-0.98, -4.67, 33.16], [-0.94, -4.84, 30.19], [-3.85, -4.6, 30.35], [-3.71, -4.5, 25.85], [-0.9, -4.63, 27.25], [-3.87, -7.79, 36.01], [-6.78, -7.78, 36.62], [-6.78, -7.71, 33.53], [-3.88, -7.71, 33.16], [-3.91, -7.7, 30.19], [-6.81, -7.71, 30.65], [-6.68, -7.73, 27.74], [-3.78, -7.76, 26.93], [-3.87, -13.86, 36.01], [-6.78, -13.86, 36.62], [-6.78, -13.79, 33.53], [-3.88, -13.79, 33.16], [-3.92, -14.01, 30.2], [-6.82, -13.59, 30.4], [-7.17, -14.06, 27.36], [-4.26, -13.38, 27.39], [-6.78, -10.82, 36.01], [-3.87, -10.82, 36.62], [-3.88, -10.75, 33.53], [-6.78, -10.75, 33.16], [-6.74, -10.59, 30.21], [-3.84, -10.82, 30.34], [-3.75, -10.87, 25.95], [-6.75, -10.78, 27.26], [-3.87, -1.71, 36.01], [-0.97, -1.71, 36.62], [-0.98, -1.63, 33.53], [-3.88, -1.63, 33.16], [-3.93, -1.42, 30.19], [-1.02, -1.83, 30.36], [-1.15, -1.38, 27.28], [-4.07, -2.0, 27.33]], "relaxed_positions_A": [[-5.08, -0.23, 6.76], [-3.63, -3.8, 6.58], [-3.63, -1.03, 6.69], [-5.08, -6.21, 6.88], [-3.63, -5.27, 7.28], [-3.63, -2.59, 7.65], [-5.08, -2.32, 8.61], [-3.63, -5.25, 9.04], [-5.08, -5.19, 9.98], [-5.08, -2.2, 10.34], [-3.63, -1.36, 10.78], [-5.08, -6.58, 11.0], [-5.08, -3.79, 11.01], [-3.63, -7.38, 11.49], [-5.08, -4.01, 12.73], [-3.63, 0.0, 13.21], [-3.63, -4.82, 13.23], [-5.08, -2.43, 13.43], [-3.63, -1.59, 13.88], [-3.63, -6.22, 14.25], [-5.08, -6.19, 15.2], [-3.63, -1.41, 15.6], [-5.08, -1.38, 16.55], [-5.08, -6.0, 16.92], [-3.63, -5.17, 17.37], [-5.08, -2.78, 17.57], [-5.08, -7.6, 17.59], [-3.63, -3.58, 18.07], [-5.08, -0.22, 19.31], [-3.63, -3.8, 19.79], [-3.63, -1.03, 19.8], [-5.09, -6.23, 20.0], [-3.64, -5.39, 20.44], [-3.62, -2.41, 20.84], [-5.07, -2.38, 21.79], [-3.65, -5.26, 22.16], [-5.11, -5.17, 23.11], [-5.06, -2.25, 23.53], [-3.6, -1.42, 24.01], [-5.1, -6.54, 24.23], [-5.05, -3.85, 24.18], [-3.68, -7.43, 24.56], [-2.18, -0.23, 6.76], [-6.53, -3.8, 6.58], [-0.73, -1.03, 6.69], [-2.18, -6.21, 6.88], [-6.53, -5.27, 7.28], [-0.73, -2.59, 7.65], [-2.18, -2.32, 8.61], [-6.53, -5.25, 9.04], [-2.18, -5.19, 9.98], [-2.18, -2.2, 10.34], [-0.73, -1.36, 10.78], [-2.18, -6.58, 11.0], [-2.18, -3.79, 11.01], [-6.53, -7.38, 11.49], [-2.18, -4.01, 12.73], [-0.73, 0.0, 13.21], [-6.53, -4.82, 13.23], [-2.18, -2.43, 13.43], [-0.73, -1.59, 13.88], [-6.53, -6.22, 14.25], [-2.18, -6.19, 15.2], [-0.73, -1.41, 15.6], [-2.18, -1.38, 16.55], [-2.18, -6.0, 16.92], [-6.53, -5.17, 17.37], [-2.18, -2.78, 17.57], [-2.18, -7.6, 17.59], [-0.73, -3.58, 18.07], [-2.18, -0.22, 19.31], [-6.53, -3.8, 19.79], [-0.72, -1.03, 19.8], [-2.19, -6.23, 19.99], [-6.54, -5.39, 20.44], [-0.72, -2.41, 20.84], [-2.16, -2.39, 21.79], [-6.56, -5.26, 22.18], [-2.2, -5.17, 23.12], [-2.16, -2.27, 23.53], [-0.7, -1.46, 24.02], [-2.26, -6.55, 24.22], [-2.25, -3.85, 24.2], [-6.58, -7.43, 24.82], [-5.08, -7.83, 6.76], [-3.63, -11.4, 6.58], [-3.63, -8.63, 6.69], [-5.08, -13.8, 6.88], [-3.63, -12.86, 7.28], [-3.63, -10.19, 7.65], [-5.08, -9.92, 8.61], [-3.63, -12.85, 9.04], [-5.08, -12.78, 9.98], [-5.08, -9.79, 10.34], [-3.63, -8.96, 10.78], [-5.08, -14.18, 11.0], [-5.08, -11.39, 11.01], [-3.63, -14.98, 11.49], [-5.08, -11.61, 12.73], [-3.63, -7.6, 13.21], [-3.63, -12.42, 13.23], [-5.08, -10.03, 13.43], [-3.63, -9.19, 13.88], [-3.63, -13.82, 14.25], [-5.08, -13.79, 15.2], [-3.63, -9.0, 15.6], [-5.08, -8.97, 16.55], [-5.08, -13.6, 16.92], [-3.63, -12.77, 17.37], [-5.08, -10.37, 17.57], [-5.08, -15.19, 17.59], [-3.63, -11.18, 18.07], [-5.08, -7.81, 19.31], [-3.63, -11.41, 19.78], [-3.63, -8.62, 19.79], [-5.07, -13.83, 20.04], [-3.61, -13.0, 20.5], [-3.63, -10.03, 20.79], [-5.08, -9.96, 21.73], [-3.59, -12.8, 22.22], [-5.05, -12.78, 23.18], [-5.16, -9.84, 23.43], [-3.66, -9.05, 24.02], [-4.98, -14.19, 24.16], [-5.08, -11.36, 24.19], [-3.56, -15.04, 24.82], [-2.18, -7.83, 6.76], [-6.53, -11.4, 6.58], [-6.53, -8.63, 6.69], [-7.98, -13.8, 6.88], [-6.53, -12.86, 7.28], [-6.53, -10.19, 7.65], [-2.18, -9.92, 8.61], [-6.53, -12.85, 9.04], [-7.98, -12.78, 9.98], [-2.18, -9.79, 10.34], [-6.53, -8.96, 10.78], [-7.98, -14.18, 11.0], [-2.18, -11.39, 11.01], [-6.53, -14.98, 11.49], [-7.98, -11.61, 12.73], [-6.53, -7.6, 13.21], [-6.53, -12.42, 13.23], [-2.18, -10.03, 13.43], [-6.53, -9.19, 13.88], [-6.53, -13.82, 14.25], [-7.98, -13.79, 15.2], [-6.53, -9.0, 15.6], [-2.18, -8.97, 16.55], [-7.98, -13.6, 16.92], [-6.53, -12.77, 17.37], [-2.18, -10.37, 17.57], [-7.98, -15.19, 17.59], [-6.53, -11.18, 18.07], [-2.18, -7.81, 19.31], [-6.53, -11.41, 19.79], [-6.53, -8.62, 19.79], [-7.97, -13.83, 20.03], [-6.52, -13.0, 20.51], [-6.54, -10.02, 20.8], [-2.19, -9.96, 21.74], [-6.52, -12.79, 22.24], [-7.96, -12.76, 23.23], [-2.16, -9.84, 23.45], [-6.56, -8.92, 23.84], [-7.91, -14.15, 24.31], [-2.27, -11.35, 24.23], [-6.4, -15.02, 24.76], [-0.99, -4.78, 36.04], [-3.9, -4.78, 36.66], [-3.9, -4.71, 33.57], [-1.0, -4.71, 33.19], [-1.0, -4.85, 30.25], [-3.9, -4.63, 30.4], [-3.71, -4.45, 25.89], [-0.91, -4.58, 27.31], [-3.89, -7.82, 36.04], [-6.8, -7.82, 36.66], [-6.8, -7.75, 33.57], [-3.9, -7.75, 33.19], [-3.88, -7.73, 30.22], [-6.78, -7.73, 30.67], [-6.71, -7.74, 27.72], [-3.8, -7.71, 26.97], [-3.89, -13.9, 36.04], [-6.8, -13.9, 36.66], [-6.8, -13.83, 33.57], [-3.9, -13.82, 33.19], [-3.96, -14.01, 30.28], [-6.86, -13.65, 30.47], [-7.12, -13.97, 27.39], [-4.21, -13.41, 27.46], [-6.8, -10.86, 36.04], [-3.9, -10.86, 36.66], [-3.9, -10.79, 33.57], [-6.8, -10.79, 33.19], [-6.78, -10.6, 30.26], [-3.88, -10.83, 30.44], [-3.75, -10.93, 25.98], [-6.78, -10.82, 27.32], [-3.89, -1.74, 36.04], [-0.99, -1.74, 36.66], [-1.0, -1.67, 33.57], [-3.9, -1.67, 33.19], [-3.96, -1.48, 30.24], [-1.06, -1.82, 30.49], [-1.1, -1.34, 27.44], [-4.02, -1.91, 27.35]], "largest_force_eV_per_A": 0.038}, "notes_on_the_results": {"warnings": ["Alone, the slab of Si₃N₄ has states deep in its gap, as a face that isn't fully reconstructed does. Its bare levels, the dipole and the work may therefore be far from a real surface's, and so may the line-up where the crystals hardly bond.", "The joined cell has rearranged, moving an atom of Th in ThSe by 1.5 Å, and another search could end elsewhere."]}, "run_times": ["structure search with the learned potential PET-MAD and D3 (208 atoms): 656 s on 16 vCPUs (AMD EPYC).", "r²SCAN+rVV10 potentials and edges of a bulk crystal in our DFT code (14 atoms): 7 s on 16 vCPUs (AMD EPYC).", "HSE06 band edges of a bulk crystal in our DFT code (14 atoms): 12 s on 16 vCPUs (AMD EPYC).", "r²SCAN+rVV10 relaxation of a slab in our DFT code, 3 runs (40 to 208 atoms): 121 to 1,195 s each on 16 vCPUs (AMD EPYC, Intel Xeon).", "r²SCAN+rVV10 single point of a slab in our DFT code, 3 runs (40 to 208 atoms): 58 to 276 s each on 16 vCPUs (AMD EPYC, Intel Xeon)."]}